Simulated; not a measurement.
{"material": "P4/nmm LaSF(001) on R-3m Ba₃P₂O₈(0001)", "family": "junctions of semiconductors and insulators", "design": {"substrate": "Ba3P2O8", "film": "LaSF", "fit": 1}, "method": "One abrupt interface between two stoichiometric slabs in vacuum, at 0 K, with the film strained to the substrate. Indices are on the axes of each space group's standard setting. Each crystal was relaxed beforehand in r²SCAN+rVV10 in VASP. The learned potential PET-MAD ranked its faces and endings, and with D3 chose the arrangement, and but for magnetic metals and some other magnets set the film's thinning and inner displacements and each slab's far face, which DFT holds as they are. r²SCAN+rVV10 in our DFT code (PAW, 480 eV, dipole correction) relaxed up to 6 Å on each side of the interface, and the same atoms of each slab alone, for up to three pairs of endings. The values are those of the pair with the highest work of separation less the cost of its two cuts, which is the potential's less what the bare slabs gain in DFT. Band edges are those of the unstrained bulk crystals in HSE06, plus any spin–orbit shift from r²SCAN in VASP, lined up by the atoms' potentials in each slab's middle, and followed to the interface along any field there.", "check_against_measurements": {"summary": "The valence offsets were compared with published measurements on 103 pairs, whatever face was measured, and the conduction offsets on 40, many of them derived from measured gaps. They were 0.91 and 0.93 eV off (root mean square). Half of the valence offsets were within 0.38 eV, but 19 missed by over 1 eV, and the worst by 3.9 eV. Sorted afterwards, those with a face that is said to be made neutral by a partly filled plane, or with a warning of a field, did no better than predicting no change, and those with a gap of over 6 eV were about 1.2 eV off. The work and the dipole are unchecked. About a fifth of the library was added after this comparison: most of its magnets, ordered alloys and semimetals, every crystal of over 24 atoms, and those with Pr, Nd or a noble gas.", "properties": {"valence offset": {"bar": "missed, with a mean error in a change of 0.92 eV, against a bar of 0.35 and 1.76 for predicting no change", "least_change_taken_as_resolved": "0.95 eV"}, "conduction offset": {"bar": "missed, with a mean error in a change of 0.70 eV, against a bar of 0.35 and 1.42 for predicting no change", "least_change_taken_as_resolved": "0.95 eV"}}}, "known_limit": "Our DFT code often warns that a k-mesh, which is shifted off Γ, lacks the crystal's symmetry. For 107 bulk crystals with that warning, the HSE06 gaps were within 0.1 eV of VASP's. Its effect on the slabs is untested.", "warnings": ["Nothing tests how far the two crystals would react in time, or whether this interface could be grown. Other faces, endings or oxygen contents can give very different values."], "substrate": {"formula": "Ba3P2O8", "space_group": "R-3m", "lattice_lengths_A": [5.575, 5.575, 20.902], "face": "(0001)", "cells_in_the_ending": 1, "outer_planes_before_relaxing": "Ba, O₃ at 0.5 Å, P at 1.1 Å, BaO₂ at 2.6 Å", "on_the_relaxed_bare_face": "each element's outermost atom lies at a depth of 0.0 Å for Ba, 0.4 Å for O and 0.9 Å for P", "hse06_gap_eV": 7.06, "r2scan_rvv10_gap_without_spin_orbit_coupling_eV": 5.98, "spin_orbit_coupling_included": true, "bare_ionisation_energy_eV": 5.31, "bare_electron_affinity_eV": -1.75}, "film": {"formula": "LaSF", "space_group": "P4/nmm", "lattice_lengths_A": [4.039, 4.039, 6.932], "face": "(001)", "cells_in_the_ending": 1, "outer_planes_before_relaxing": "S, La at 0.8 Å, F₂ at 2.4 Å", "on_the_relaxed_bare_face": "each element's outermost atom lies at a depth of 0.0 Å for S, 0.9 Å for La and 2.5 Å for F", "note": "The lattice lengths are the unstrained crystal's, and the bare levels the strained film's.", "hse06_gap_eV": 2.35, "r2scan_rvv10_gap_without_spin_orbit_coupling_eV": 1.82, "spin_orbit_coupling_included": true, "bare_ionisation_energy_eV": 7.02, "bare_electron_affinity_eV": 4.67}, "fit": "5 cells of LaSF(001) on 3 of Ba₃P₂O₈(0001), with [110] along [1-210], in 80.8 Å² and 207 atoms; the film is strained by +1.4% and −2.4% in the plane and +0.6% along its normal", "values": {"valence_offset_eV": -1.24, "conduction_offset_eV": -5.94, "work_of_separation_J_per_m2": 0.26, "shortest_distance_across_A": 3.39, "interface_dipole_eV": 0.47, "alignment": "staggered (type II), with the lower conduction edge in LaSF and the higher valence edge in Ba₃P₂O₈"}, "standard_errors": {}, "definitions": {"valence_offset_eV": "The film's valence edge less the substrate's.", "conduction_offset_eV": "The film's conduction edge less the substrate's.", "work_of_separation_J_per_m2": "The energy to part the interface into two relaxed slabs, with the film still strained.", "shortest_distance_across_A": "The shortest distance between an atom of the substrate and one of the film.", "interface_dipole_eV": "How far joining raises the film's levels against the substrate's, from where a common vacuum level puts them."}, "search": ["the learned potential PET-MAD, with D3's dispersion, relaxed 32 placings, and has a work of separation of 0.36 J/m² for this one", "Ba₃P₂O₈ ends, before relaxing and in one cell of its face, in Ba, O₃ at 0.5 Å, P at 1.1 Å, BaO₂ at 2.6 Å", "LaSF ends, before relaxing and in one cell of its face, in S, La at 0.8 Å, F₂ at 2.4 Å"], "other_endings": [], "bonding": "shortest distance across 3.39 Å (S–Ba, the film's atom first); contacts within 1.17 times their covalent radii and 0.7 Å of both atoms' shortest: S–Ba 3.7 per nm² at 3.39–3.48 Å", "structure": {"cell_A": [[5.575, 0.0, 0.0], [-2.788, 14.484, 0.0], [0.0, 0.0, 56.0]], "symbols": "Ba O O O P O Ba O P O O O Ba Ba O O O P O Ba O P O O O Ba Ba O O O P O Ba O P O O O Ba Ba O O O P O Ba O P O O O Ba Ba O O O P O Ba O P O O O Ba Ba O O O P O Ba O P O O O Ba Ba O O O P O Ba O P O O O Ba Ba O O O P O Ba O P O O O Ba Ba O O O P O Ba O P O O O Ba S La F F La S S La F F La S S La F F La S S La F F La S S La F F La S S La F F La S S La F F La S S La F F La S S La F F La S S La F F La S S La F F La S S La F F La S S La F F La S S La F F La S S La F F La S", "substrate_atoms": 117, "positions_from_the_learned_potential_A": [[2.79, 4.83, 7.51], [4.04, 2.33, 7.94], [1.53, 2.34, 7.94], [2.78, 0.16, 7.94], [2.79, 1.61, 8.48], [2.78, 1.6, 10.02], [0.0, 3.22, 9.98], [2.79, 4.83, 10.03], [2.79, 4.83, 11.57], [1.53, 4.1, 12.1], [4.05, 4.1, 12.1], [0.0, 1.45, 12.1], [2.79, 1.61, 12.64], [-0.0, 3.22, 14.36], [1.26, 0.73, 14.9], [4.32, 0.73, 14.9], [2.79, 3.37, 14.9], [2.79, 4.83, 15.43], [0.0, 0.0, 16.97], [2.79, 1.61, 16.98], [-0.0, 3.22, 17.0], [-0.0, 3.22, 18.53], [4.32, 2.49, 19.06], [1.26, 2.49, 19.06], [0.0, 4.67, 19.06], [0.0, 0.0, 19.6], [2.79, 1.61, 21.33], [1.27, 3.95, 21.81], [4.32, 3.95, 21.84], [0.01, 1.76, 21.83], [0.01, 3.22, 22.36], [0.05, 3.23, 23.89], [2.73, 14.47, 23.98], [2.93, 1.64, 23.93], [2.8, 1.61, 25.47], [1.51, 0.88, 25.89], [4.01, 0.87, 26.09], [2.77, 3.05, 26.03], [-0.01, 3.2, 26.44], [0.0, 9.65, 7.51], [1.26, 7.16, 7.94], [-1.25, 7.17, 7.94], [-0.01, 4.99, 7.94], [-0.0, 6.44, 8.48], [-0.0, 6.43, 10.02], [2.79, 8.05, 9.98], [0.0, 9.65, 10.03], [0.0, 9.66, 11.57], [-1.26, 8.93, 12.1], [1.26, 8.93, 12.1], [2.79, 6.28, 12.1], [0.0, 6.44, 12.64], [2.79, 8.05, 14.36], [4.05, 5.56, 14.9], [1.53, 5.56, 14.9], [-0.0, 8.2, 14.9], [-0.0, 9.66, 15.43], [2.79, 4.83, 16.97], [-0.0, 6.44, 16.98], [2.79, 8.05, 17.0], [2.79, 8.05, 18.53], [1.53, 7.32, 19.06], [4.05, 7.32, 19.06], [2.79, 9.5, 19.06], [2.79, 4.83, 19.6], [-0.0, 6.44, 21.33], [-1.51, 8.78, 21.84], [1.54, 8.78, 21.8], [2.8, 6.59, 21.84], [2.79, 8.05, 22.35], [2.77, 8.06, 23.89], [2.78, 4.81, 23.99], [0.02, 6.45, 23.93], [0.0, 6.43, 25.48], [4.31, 5.73, 26.0], [1.24, 5.68, 26.01], [0.02, 7.88, 26.02], [2.81, 8.06, 26.45], [-2.79, 14.48, 7.51], [-1.53, 11.99, 7.94], [1.53, 12.0, 7.94], [2.78, 9.82, 7.94], [2.79, 11.27, 8.48], [2.78, 11.26, 10.02], [0.0, 12.88, 9.98], [-2.79, 14.48, 10.03], [0.0, 0.0, 11.57], [1.53, 13.76, 12.1], [-1.53, 13.76, 12.1], [0.0, 11.11, 12.1], [2.79, 11.27, 12.64], [-0.0, 12.88, 14.36], [1.26, 10.38, 14.9], [-1.26, 10.38, 14.9], [2.79, 13.03, 14.9], [2.79, 14.48, 15.43], [0.0, 9.66, 16.97], [2.79, 11.27, 16.98], [-0.0, 12.88, 17.0], [-0.0, 12.88, 18.53], [-1.26, 12.15, 19.06], [1.26, 12.15, 19.06], [0.0, 14.33, 19.06], [0.0, 9.66, 19.6], [2.79, 11.27, 21.33], [1.24, 13.6, 21.82], [-1.28, 13.61, 21.82], [-0.03, 11.42, 21.84], [-0.02, 12.88, 22.35], [-0.03, 12.9, 23.88], [0.07, 9.63, 23.98], [2.64, 11.3, 23.93], [2.78, 11.27, 25.47], [1.56, 10.54, 26.09], [-1.51, 10.54, 25.88], [2.82, 12.71, 26.02], [-0.0, 12.87, 26.44], [-1.37, 7.12, 48.49], [4.21, 4.22, 47.58], [2.82, 5.67, 45.96], [0.03, 5.67, 45.96], [4.2, 7.12, 44.35], [4.2, 4.22, 43.51], [4.2, 7.12, 41.41], [4.2, 4.22, 40.57], [2.81, 5.67, 38.97], [0.02, 5.67, 38.97], [4.2, 7.12, 37.37], [4.2, 4.22, 36.53], [4.2, 7.12, 34.43], [4.21, 4.22, 33.61], [2.84, 5.66, 31.97], [0.06, 5.67, 31.97], [-1.33, 7.13, 30.39], [4.26, 4.2, 29.44], [-1.37, 12.92, 48.49], [-1.37, 10.02, 47.58], [2.82, 11.46, 45.96], [0.03, 11.46, 45.96], [-1.37, 12.91, 44.35], [-1.37, 10.02, 43.51], [-1.37, 12.91, 41.41], [-1.37, 10.02, 40.57], [2.81, 11.46, 38.97], [0.02, 11.46, 38.97], [-1.37, 12.91, 37.37], [-1.37, 10.02, 36.53], [-1.37, 12.91, 34.43], [-1.37, 10.01, 33.61], [2.79, 11.47, 31.98], [0.0, 11.46, 31.98], [-1.42, 12.92, 30.44], [-1.39, 10.0, 29.43], [1.42, 10.02, 48.49], [1.42, 7.12, 47.58], [0.03, 8.57, 45.96], [2.81, 8.56, 45.96], [1.42, 10.01, 44.35], [1.42, 7.12, 43.51], [1.42, 10.02, 41.41], [1.42, 7.12, 40.57], [0.02, 8.57, 38.97], [2.81, 8.57, 38.97], [1.41, 10.02, 37.37], [1.42, 7.12, 36.53], [1.42, 10.02, 34.43], [1.43, 7.12, 33.61], [0.04, 8.57, 31.97], [2.83, 8.57, 31.98], [1.4, 10.02, 30.35], [1.48, 7.14, 29.45], [1.42, 4.23, 48.49], [1.42, 1.33, 47.58], [0.03, 2.77, 45.96], [2.81, 2.77, 45.96], [1.42, 4.22, 44.35], [1.42, 1.33, 43.51], [1.42, 4.22, 41.41], [1.42, 1.33, 40.57], [0.02, 2.77, 38.97], [2.81, 2.77, 38.97], [1.41, 4.22, 37.37], [1.42, 1.33, 36.53], [1.42, 4.22, 34.43], [1.41, 1.33, 33.61], [0.03, 2.77, 31.98], [2.82, 2.77, 31.96], [1.45, 4.22, 30.38], [1.38, 1.34, 29.43], [4.21, 1.33, 48.49], [1.42, 12.91, 47.58], [0.03, 14.36, 45.96], [-2.76, 14.36, 45.96], [4.2, 1.32, 44.35], [1.42, 12.91, 43.51], [4.2, 1.33, 41.41], [1.42, 12.91, 40.57], [0.02, 14.36, 38.97], [2.81, 14.36, 38.97], [4.2, 1.33, 37.37], [1.42, 12.91, 36.53], [4.2, 1.33, 34.43], [1.4, 12.91, 33.62], [-0.01, 14.37, 31.98], [2.78, 14.36, 31.98], [4.18, 1.33, 30.34], [1.35, 12.92, 29.48]], "relaxed_positions_A": [[2.79, 4.83, 7.51], [4.04, 2.33, 7.94], [1.53, 2.34, 7.94], [2.78, 0.16, 7.94], [2.79, 1.61, 8.48], [2.78, 1.6, 10.02], [0.0, 3.22, 9.98], [2.79, 4.83, 10.03], [2.79, 4.83, 11.57], [1.53, 4.1, 12.1], [4.05, 4.1, 12.1], [0.0, 1.45, 12.1], [2.79, 1.61, 12.64], [0.0, 3.22, 14.36], [1.26, 0.73, 14.9], [4.32, 0.73, 14.9], [2.79, 3.37, 14.9], [2.79, 4.83, 15.43], [0.0, 0.0, 16.97], [2.79, 1.61, 16.98], [0.0, 3.22, 17.0], [0.0, 3.22, 18.53], [4.32, 2.49, 19.06], [1.26, 2.49, 19.06], [0.0, 4.67, 19.06], [0.0, 0.0, 19.6], [2.79, 1.61, 21.33], [1.27, 3.95, 21.84], [4.32, 3.95, 21.87], [0.01, 1.76, 21.87], [0.02, 3.22, 22.38], [0.05, 3.23, 23.92], [2.73, 14.48, 23.99], [2.93, 1.62, 23.98], [2.8, 1.61, 25.52], [1.52, 0.87, 25.95], [4.02, 0.89, 26.15], [2.76, 3.06, 26.06], [-0.0, 3.21, 26.44], [0.0, 9.65, 7.51], [1.26, 7.16, 7.94], [-1.25, 7.17, 7.94], [-0.01, 4.99, 7.94], [-0.0, 6.44, 8.48], [-0.0, 6.43, 10.02], [2.79, 8.05, 9.98], [0.0, 9.65, 10.03], [0.0, 9.66, 11.57], [-1.26, 8.93, 12.1], [1.26, 8.93, 12.1], [2.79, 6.28, 12.1], [0.0, 6.44, 12.64], [2.79, 8.05, 14.36], [4.05, 5.56, 14.9], [1.53, 5.56, 14.9], [0.0, 8.2, 14.9], [0.0, 9.66, 15.43], [2.79, 4.83, 16.97], [0.0, 6.44, 16.98], [2.79, 8.05, 17.0], [2.79, 8.05, 18.53], [1.53, 7.32, 19.06], [4.05, 7.32, 19.06], [2.79, 9.5, 19.06], [2.79, 4.83, 19.6], [0.0, 6.44, 21.33], [-1.51, 8.78, 21.88], [1.54, 8.78, 21.84], [2.8, 6.59, 21.87], [2.79, 8.05, 22.38], [2.76, 8.05, 23.92], [2.78, 4.82, 23.99], [0.01, 6.45, 23.97], [0.0, 6.44, 25.51], [4.31, 5.73, 26.04], [1.25, 5.69, 26.05], [0.01, 7.89, 26.06], [2.8, 8.05, 26.44], [-2.79, 14.48, 7.51], [-1.53, 11.99, 7.94], [1.53, 12.0, 7.94], [2.78, 9.82, 7.94], [2.79, 11.27, 8.48], [2.78, 11.26, 10.02], [0.0, 12.88, 9.98], [-2.79, 14.48, 10.03], [0.0, 0.0, 11.57], [1.53, 13.76, 12.1], [-1.53, 13.76, 12.1], [0.0, 11.11, 12.1], [2.79, 11.27, 12.64], [0.0, 12.88, 14.36], [1.26, 10.38, 14.9], [-1.26, 10.38, 14.9], [2.79, 13.03, 14.9], [2.79, 14.48, 15.43], [0.0, 9.66, 16.97], [2.79, 11.27, 16.98], [0.0, 12.88, 17.0], [0.0, 12.88, 18.53], [-1.26, 12.15, 19.06], [1.26, 12.15, 19.06], [0.0, 14.33, 19.06], [0.0, 9.66, 19.6], [2.79, 11.27, 21.33], [1.24, 13.6, 21.85], [-1.28, 13.61, 21.86], [-0.02, 11.42, 21.87], [-0.02, 12.88, 22.37], [-0.02, 12.89, 23.91], [0.07, 9.64, 23.99], [2.65, 11.28, 23.98], [2.78, 11.27, 25.51], [1.56, 10.53, 26.14], [-1.51, 10.54, 25.95], [2.81, 12.71, 26.06], [-0.0, 12.87, 26.42], [-1.37, 7.12, 48.48], [4.21, 4.22, 47.57], [2.81, 5.67, 45.95], [0.02, 5.67, 45.95], [4.2, 7.12, 44.34], [4.2, 4.22, 43.5], [4.2, 7.12, 41.4], [4.2, 4.22, 40.56], [2.81, 5.67, 38.96], [0.02, 5.67, 38.96], [4.2, 7.12, 37.36], [4.2, 4.22, 36.53], [4.2, 7.12, 34.42], [4.21, 4.22, 33.59], [2.84, 5.66, 31.99], [0.05, 5.68, 31.99], [-1.34, 7.12, 30.41], [4.25, 4.21, 29.5], [-1.37, 12.92, 48.48], [-1.37, 10.02, 47.57], [2.81, 11.46, 45.95], [0.02, 11.46, 45.95], [-1.37, 12.91, 44.34], [-1.37, 10.02, 43.5], [-1.37, 12.91, 41.4], [-1.37, 10.02, 40.56], [2.81, 11.46, 38.96], [0.02, 11.47, 38.96], [-1.38, 12.91, 37.36], [-1.37, 10.02, 36.53], [-1.37, 12.91, 34.42], [-1.38, 10.01, 33.58], [2.78, 11.46, 31.99], [-0.0, 11.46, 31.99], [-1.42, 12.91, 30.45], [-1.4, 10.0, 29.47], [1.42, 10.02, 48.48], [1.42, 7.12, 47.57], [0.03, 8.57, 45.95], [2.81, 8.56, 45.95], [1.41, 10.01, 44.34], [1.41, 7.12, 43.5], [1.41, 10.02, 41.4], [1.41, 7.12, 40.56], [0.02, 8.57, 38.96], [2.81, 8.57, 38.96], [1.41, 10.02, 37.36], [1.41, 7.12, 36.53], [1.41, 10.02, 34.42], [1.42, 7.13, 33.59], [0.03, 8.57, 31.98], [2.82, 8.57, 32.0], [1.4, 10.02, 30.34], [1.47, 7.13, 29.51], [1.42, 4.23, 48.48], [1.42, 1.33, 47.57], [0.03, 2.77, 45.95], [2.81, 2.77, 45.95], [1.41, 4.22, 44.34], [1.41, 1.33, 43.5], [1.41, 4.22, 41.4], [1.41, 1.33, 40.56], [0.02, 2.77, 38.96], [2.81, 2.77, 38.96], [1.41, 4.22, 37.36], [1.41, 1.33, 36.53], [1.41, 4.22, 34.42], [1.41, 1.33, 33.58], [0.03, 2.77, 32.0], [2.82, 2.77, 31.98], [1.45, 4.22, 30.41], [1.38, 1.34, 29.48], [4.21, 1.33, 48.48], [1.42, 12.91, 47.57], [0.03, 14.36, 45.95], [-2.76, 14.36, 45.95], [4.2, 1.32, 44.34], [1.41, 12.91, 43.5], [4.2, 1.33, 41.4], [1.41, 12.91, 40.56], [0.02, 14.36, 38.96], [2.81, 14.36, 38.96], [4.2, 1.33, 37.36], [1.41, 12.91, 36.53], [4.2, 1.33, 34.42], [1.4, 12.91, 33.59], [-0.0, 14.37, 31.99], [2.78, 14.36, 31.99], [4.18, 1.33, 30.34], [1.35, 12.91, 29.52]], "largest_force_eV_per_A": 0.021}, "run_times": ["structure search with the learned potential PET-MAD and D3 (207 atoms): 569 s on 16 vCPUs (AMD EPYC).", "r²SCAN+rVV10 potentials and edges of a bulk crystal in our DFT code, 2 runs (6 to 13 atoms): 5 to 9 s each on 16 vCPUs (AMD EPYC, Intel Xeon).", "HSE06 band edges of a bulk crystal in our DFT code, 2 runs (6 to 13 atoms): 19 to 21 s each on 16 vCPUs (Intel Xeon).", "r²SCAN+rVV10 relaxation of a slab in our DFT code, 3 runs (90 to 207 atoms): 153 to 1,291 s each on 16 vCPUs (AMD EPYC, Intel Xeon).", "r²SCAN+rVV10 single point of a slab in our DFT code, 3 runs (90 to 207 atoms): 51 to 270 s each on 16 vCPUs (AMD EPYC)."]}